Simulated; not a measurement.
{"film": "amorphous In–Ga–Zn oxide (In:Ga:Zn = 1:1:2)", "defect": "one F in place of an O", "series": "F atoms in place of O in amorphous In–Ga–Zn oxide (In:Ga:Zn = 1:1:2), from site to site", "method": "Plane-wave PAW DFT in our DFT code, at the one k-point (¼, ¼, ¼) and at the film's own fixed lattice. r²SCAN found the structures, with the middle of a smooth cutoff at 330 eV in the searches and then at 540 eV. HSE06, DD-PBE0 and HISS are single points at those structures, at 510 eV. DD-PBE0 has 1/ε∞ = 0.28 of exact exchange, by the film's calculated ε∞, and HISS is a double range-separated hybrid. An even number of electrons was relaxed without spin, and then tested for a lower magnetic state in r²SCAN, but not in the hybrids. \"HSE06, relaxed\" is no single point, but has each structure converged again in HSE06. At each charge DFT relaxed starting structures about the site. Where a first round of those gave a form of the wanted sort, with an even number of electrons, a learned potential proposed more. The lowest form of that sort was taken, which needn't be the lowest in the cell. Where hops were searched, it then settled, step by step, into any lower minimum that it reaches with its charge kept, either over less than 0.2 eV or, if that minimum is no hop away, by a way no higher than its lowest hop. The film wasn't annealed about it. At +1 it's the ion F⁻ at the chosen O's site, or within 2.5 Å of it. At −1, r²SCAN searched for a form that traps two further electrons on metals, of which one lies within 4.2 Å of that site or of the ion. Where there is none, or the level (+1/−1) lies over the conduction edge, it's a shallow donor as far as this search shows, and any such trap is at most metastable. Its starts had the ion at or beside its site, so that form and level are for an ion that has had no time to diffuse away. Parting into a neutral vacancy and a distant ion is often lower, and is estimated apart, where both were calculated. That adds the vacancy's formation energy to that of the added ion that is its cell's lowest in r²SCAN, with no interaction or barrier. Charge 0 wasn't searched, since all three traps of one electron that we tested gave it to the band in a larger cell. A hop moves the defect by over 1.5 Å, or changes which anions are bonded to each other. It keeps its charge all the way, and in r²SCAN has a barrier back of at least 0.15 eV. Ways on which the charge leaves for a band weren't aimed at, and don't count. A move of under 2.5 Å counts only if the ion both loses a metal and gains one. Changing places with an O was hardly searched. A hop may only cross the void that it's in, and leaving that can take several times as much, so the lowest doesn't show how mobile it is. Its hops were aimed at places between the film's atoms. Most leave its own site vacant, though an O may move in. Those by way of a second vacancy, which may be far lower, weren't searched. A hop's barrier is r²SCAN's highest saddle over the start, with no zero-point energy or correction for images. Where it has several, those within 0.1 eV of that one were tested too, and some lower ones, as where its prefactor is large. Its rate adds the waiting time over any of them that lengthens the wait by a quarter or more in some method. An untested one may still be the slowest. A rate is along that one way, and counts no time in any minimum but the start. A hop's end may fall further. A single hop may be undone, so these aren't the activation energies of diffusion. Climbing-image nudged elastic bands (NEBs) ran towards the likeliest neighbouring minima. A saddle was sought at each hump, and any that converged was relaxed down both sides, until saddles, or NEBs with no hump, joined the two ends, or a few rounds had run. The lowest hops found are given, with each sort of end in turn. Rates are from harmonic transition-state theory with quantum modes and no thermal expansion, times Skodje and Truhlar's tunnelling factor for a parabolic barrier. A prefactor is one saddle's rate divided by exp(−barrier/kT), so it includes the zero-point energy, which the barrier leaves out. Every method's rate has r²SCAN's prefactor, in which any other mode within 15 cm⁻¹ of zero counts as 15. The modes are the whole cell's, at the lower cutoff. Structures and charges are r²SCAN's. A way that was still unjoined after a few rounds of NEBs was dropped, unless those put it under every joined hop, in which case more were run. In, Ga and Zn count as bonded to O, F or N within 2.65, 2.35 and 2.5 Å, and to Cl within 0.35 more. Two anions are bonded within 2.1 Å, or 2.3 with Cl. A metal's count of O leaves out an added O₂. Its bond to O is broken or made if it passes that length by 0.15 Å on both sides.", "film's_making": "The film is modelled by 8 cubic, periodic and stoichiometric cells of 162 atoms, with no surface and no hydrogen of their own. A learned potential cooled each from a melt, at 30 K/ps from 1,900 to 700 K, at no pressure. Most compositions were cooled more slowly, but those like this one then tend to crystallise. r²SCAN relaxed the cells to zero pressure, though a cube keeps a shear stress of about 1 GPa, and aged them: it put a vacancy (neutral, and +2) or a proton at each O, or a hydride beside each metal atom, relaxed, undid that and relaxed again, and kept any form that was over 0.04 eV lower with no O–O or metal–metal bond. A wider search can still find lower ones. A sputtered or ALD film isn't made so, and its structure may differ.", "known_errors": "At 14 sites of seven such defects in two compositions, r²SCAN's search was repeated with about twice the starts and paths. Two, of F and Cl in an O's place, found lower starts and hadn't ended. Of the others' 14 lowest barriers, eight stayed within 0.05 eV, and six fell, by 3 to 23%, so a lower hop is often missed. Converged again in cells four times as large, in r²SCAN at the lower cutoff, 13 barriers moved by 0.06 eV (root mean square; 4% of their mean), and one of them by about 20%. Another, which moves 26 atoms, didn't converge there. At the same structures, 94 r²SCAN barriers, none of them O₂'s, differed in VASP by 0.05 eV (root mean square; 4% of their mean), and the oxide ion's by 9%. Against the RPA at the same structures, 131 barriers of F, Cl, N₂ and the oxide ion differed by 8% in r²SCAN, 4% in HSE06, 5% in DD-PBE0 and 14% in HISS (root mean squares, over their mean of 1.3 eV). These defects' prefactors weren't tested, and nor was the harmonic approximation.", "lab_check": "We know of no measured barrier or rate that is surely this defect's, so these values are unchecked.", "cell": {"atoms": "In18 Ga18 Zn36 O90", "side_Å": 12.73, "film's_density_g/cm³": 5.67}, "site": "cell 4, site 136 (InGaZn2), an O that was chosen at random, apart from its cell's others", "charges": [{"charge": "+1", "start": {"it_is": "a fluoride ion", "its_anions": [{"atom": "F", "its_metals_(and_how_many_O_each_has)": "Zn at 2.07 Å (3 O), In at 2.09 Å (3 O), Zn at 2.48 Å (4 O)", "Bader_charge_e": -0.79}]}, "search": "18 relaxations at neighbouring places, 22 NEBs and 23 saddles, some of which may be the same", "hops": [{"hop": "F moves to another place", "its_move_Å": 2.62, "its_metals": {"kept": "Zn", "lost": "InZn", "gained": "Ga"}, "from_its_site_at_the_start_and_the_end_Å": [0.5, 3.1], "an_O_ends_within_1_Å_of_where_it_was": false, "saddles_on_the_way": 3, "at_the_highest": "a rearrangement on the way", "film's_change": {"furthest_move": "F by 2.62 Å", "move_over_0.5_Å": "1 F, 3 Zn, 1 In, 3 O and 1 Ga", "bonds_broken": "2 In–O, 1 Ga–O and 3 Zn–O", "bonds_made": "2 In–O and 4 Zn–O"}, "saddle": {"its_unstable_mode_moves_most": "O", "its_anions": [{"atom": "F", "its_metals_(and_how_many_O_each_has)": "Zn at 1.94 Å (3 O), In at 2.22 Å (4 O)", "Bader_charge_e": -0.8}], "moving_O's_metals": "Zn at 1.90 Å (4 O), In at 2.06 Å (5 O)", "atoms_within_3.5_Å_of_the_moving_O_xyz": "O 0.00 0.00 0.00; Zn -0.42 -1.77 -0.57; In -1.43 1.44 0.38; O 0.09 1.88 1.97; In 0.63 -0.50 2.61; Zn 1.96 1.70 1.20; O 2.41 -0.20 1.67; In 1.16 1.98 -1.93; O -2.46 -1.88 0.02; O -2.49 0.90 -1.63; O -0.50 -1.73 -2.65; O 2.59 -1.39 -1.38; O -1.08 -1.56 2.69; Zn -1.31 0.17 -3.03; O 2.69 1.87 -0.53; O -2.97 0.47 1.49; O 0.55 0.67 -3.35; Ga -2.70 -1.33 1.76", "imaginary_wavenumber_cm⁻¹": 115}, "end": {"it_is": "a fluoride ion", "its_anions": [{"atom": "F", "its_metals_(and_how_many_O_each_has)": "Ga at 1.90 Å (3 O), Zn at 2.08 Å (3 O)", "Bader_charge_e": -0.79}]}, "end_over_the_start_eV": {"r²SCAN": 0.26, "HSE06": 0.28, "DD-PBE0": 0.26, "HISS": 0.27, "HSE06, relaxed": 0.23}, "barrier_eV": {"r²SCAN": 0.54, "HSE06": 0.56, "DD-PBE0": 0.56, "HISS": 0.6, "HSE06, relaxed": 0.56}, "barrier's_range_across_methods": {"eV": 0.07, "percent_of_their_mean": 12}, "zero-point_change_eV": -0.02, "other_saddles_that_slow_it": [{"over_r²SCAN's_highest_eV": {"r²SCAN": -0.02, "HSE06": -0.03, "DD-PBE0": -0.03, "HISS": -0.04}, "imaginary_wavenumber_cm⁻¹": 75, "zero-point_change_eV": -0.01, "prefactor_THz": {"100 °C": 9.6, "250 °C": 9.3, "400 °C": 9.2}}, {"over_r²SCAN's_highest_eV": {"r²SCAN": -0.06, "HSE06": -0.06, "DD-PBE0": -0.08, "HISS": -0.11}, "imaginary_wavenumber_cm⁻¹": 52, "zero-point_change_eV": 0.0, "prefactor_THz": {"100 °C": 7.8, "250 °C": 8.1, "400 °C": 8.2}}], "rates": {"100 °C": {"prefactor_THz": 37.0, "log10_of_the_rate_per_second": {"r²SCAN": 5.8, "HSE06": 5.5, "DD-PBE0": 5.5, "HISS": 5.1, "HSE06, relaxed": 5.5}, "range_in_decades": 0.7}, "250 °C": {"prefactor_THz": 37.0, "log10_of_the_rate_per_second": {"r²SCAN": 7.7, "HSE06": 7.5, "DD-PBE0": 7.6, "HISS": 7.3, "HSE06, relaxed": 7.6}, "range_in_decades": 0.4}, "400 °C": {"prefactor_THz": 37.0, "log10_of_the_rate_per_second": {"r²SCAN": 8.8, "HSE06": 8.7, "DD-PBE0": 8.7, "HISS": 8.5, "HSE06, relaxed": 8.7}, "range_in_decades": 0.3}}, "notes": ["Its rates count the other saddles given too, while the barrier and the prefactor beside them are those of r²SCAN's highest alone. A height over it is from single points at both saddles, as the search left them, with spin tested only at a narrow gap. Relaxed HSE06 takes HSE06's."]}], "barriers_of_the_other_hops_that_were_found,_in_r²SCAN_at_the_lower_cutoff_eV": [1.51]}], "note_on_the_runs": "A run of rough relaxations has up to four, with the time of all and the steps of the longest.", "run_times": ["rough r²SCAN relaxations of a search, in our DFT code, 5 runs (162 atoms): 799 to 1,644 s each on 4 vCPUs (AMD EPYC, Intel Xeon).", "rough r²SCAN bands, with their saddles and descents, in our DFT code, 22 runs (162 atoms): 323 to 3,630 s each on 4 vCPUs (AMD EPYC, Intel Xeon).", "r²SCAN saddle search and single point, in our DFT code (162 atoms): 246 s on 8 vCPUs (AMD EPYC).", "single points in HSE06, DD-PBE0, HISS, with the search for lower states, in our DFT code, 2 runs (162 atoms): 894 to 1,347 s each on 16 vCPUs (AMD EPYC, Intel Xeon).", "HSE06 saddle search and single point, in our DFT code (162 atoms): 757 s on 16 vCPUs (AMD EPYC).", "r²SCAN relaxation and single point, in our DFT code (162 atoms): 197 s on 8 vCPUs (AMD EPYC).", "HSE06 relaxation and single point, in our DFT code (162 atoms): 528 s on 16 vCPUs (AMD EPYC).", "the whole cell's rough r²SCAN force constants, by finite differences, in our DFT code (162 atoms): 21,780 s on 4 vCPUs (Intel Xeon).", "the whole cell's rough r²SCAN force constants, by finite differences, in our DFT code, 3 runs (162 atoms): 188 to 194 s each on one H100.", "single points in r²SCAN, HSE06, DD-PBE0, HISS, with the search for lower states, in our DFT code, 3 runs (162 atoms): 40 to 60 s each on one H100."]}